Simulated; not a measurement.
{"formula": "Zr5Al2Te2", "space_group": "Cmce", "property": "plasma frequency and Fermi velocity", "method": {"name": "r²SCAN", "program": "The DFT code and BoltzTraP2 26.3.1", "known_error": "In our tests on 28 metals, its plasma frequencies missed the measured ones by 13% in the median and were mostly too high, most of all in the magnets Fe and FeSn, at 1.7 and 2.6 times the measured."}, "notes": ["BoltzTraP2 interpolated the bands from 1584 irreducible k-points. The sums over the Fermi surface are at 300 K, without spin–orbit coupling. The plasma frequency is Drude's, unscreened. All electrons are taken to have one mean free path λ, which isn't calculated. Correlations that make electrons heavier are left out."], "values": {"plasma_frequency_eV": 1.69, "rms_fermi_velocity_1e5_m_per_s": 2.41, "resistivity_times_mean_free_path_1e-16_ohm_m2": 45.7, "lowest_plasma_frequency_eV": 1.47, "highest_plasma_frequency_eV": 1.99, "resistivity_times_mean_free_path_along_best_axis_1e-16_ohm_m2": 33.8, "resistivity_times_mean_free_path_along_worst_axis_1e-16_ohm_m2": 61.2}, "structure": {"cell": {"a": 14.483, "b": 7.417, "c": 7.351}, "sites": [["Zr", "4a", 0, 0, 0], ["Zr", "16g", 0.128, 0.1662, 0.3325], ["Al", "8f", 0, 0.1266, 0.6256], ["Te", "8d", 0.2049, 0, 0]], "relaxed_in": "r²SCAN", "starting_structure": "a guess, made by putting other elements into another crystal's structure, and relaxing or resizing it with learned potentials"}, "ground_state": {"method": "r²SCAN", "program": "dft", "energy_above_hull_meV_per_atom": 0, "magnetic_order": "none"}, "notes_on_the_results": {"notes": ["The plasma frequency is 1.99 eV along a, 1.56 along b and 1.47 along c, with a root mean square of 1.69. On their own k-mesh, these sums have 0.41 states per eV and atom at the Fermi level.", "The resistivity times λ is 33.8 × 10⁻¹⁶ Ω m² along a, 50.5 along b and 61.2 along c, with a harmonic mean of 45.7."]}, "run_times": {"this_property": ["r²SCAN single point with band energies, 10 runs (18 atoms, 128 k-points): from 14 s (bands at 42 k-points) to 74 s (bands at 792 k-points) on 16 vCPUs (AMD EPYC), summing to 7.5 min.", "BoltzTraP2, band interpolation and Boltzmann transport, 5 runs (18 atoms, 11 bands): from 2 s (115 irreducible k-points) to 17 s (1,584 irreducible k-points) on 4 vCPUs (AMD EPYC), summing to 29 s.", "Together these used 2.0 vCPU-hours."]}}